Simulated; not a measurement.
{"material": "I-42d MgGeP₂(001) on Fm-3m PbS(100)", "family": "junctions of semiconductors and insulators", "design": {"substrate": "PbS", "film": "MgGeP2", "fit": 1}, "method": "One abrupt interface between two stoichiometric slabs in vacuum, at 0 K, with the film strained to the substrate. Indices are on the axes of each space group's standard setting. Each crystal was relaxed beforehand in r²SCAN+rVV10 in VASP. The learned potential PET-MAD ranked its faces and endings, and with D3 chose the arrangement, and but for magnetic metals and some other magnets set the film's thinning and inner displacements and each slab's far face, which DFT holds as they are. r²SCAN+rVV10 in our DFT code (PAW, 480 eV, dipole correction) relaxed up to 6 Å on each side of the interface, and the same atoms of each slab alone, for up to three pairs of endings. The values are those of the pair with the highest work of separation less the cost of its two cuts, which is the potential's less what the bare slabs gain in DFT. That pair's bare film is then compared, by its shape, with a table, made once beforehand, of the substrates that this library's calculations relaxed for the same cut of its face. Here the most like of them lies clearly above the lowest in a cell that tiles this one, of those with no more paired anions. So the film is also started from that lowest slab, strained to fit, and relaxed and run in the same way as the search's. It ends 0.21 J/m² lower, so the work of separation, the film's bare levels and the dipole are that film's. The field that carries the film's band edges to the interface in the joined cell is still fitted with the search's own film. Band edges are those of the unstrained bulk crystals in HSE06, plus any spin–orbit shift, lined up by the atoms' potentials in each slab's middle, and followed to the interface along any field there. The spin–orbit shifts of PbS are HSE06's own, on that build. They're how far the whole zone's edges move, against the mean potential, when the coupling is turned on. The spin–orbit shifts of MgGeP₂ are from r²SCAN in VASP.", "check_against_measurements": {"summary": "The valence offsets were compared with published measurements on 103 pairs, whatever face was measured, and the conduction offsets on 40, many of them derived from measured gaps. They were 0.91 and 0.93 eV off (root mean square). Half of the valence offsets were within 0.38 eV, but 19 missed by over 1 eV, and the worst by 3.9 eV. Sorted afterwards, those with a face that is said to be made neutral by a partly filled plane, or with a warning of a field, did no better than predicting no change, and those with a gap of over 6 eV were about 1.2 eV off. The work and the dipole are unchecked. About a fifth of the library was added after this comparison: most of its magnets, ordered alloys and semimetals, every crystal of over 24 atoms, and those with Pr, Nd or a noble gas.", "properties": {"valence offset": {"bar": "missed, with a mean error in a change of 0.92 eV, against a bar of 0.35 and 1.76 for predicting no change", "least_change_taken_as_resolved": "0.95 eV"}, "conduction offset": {"bar": "missed, with a mean error in a change of 0.70 eV, against a bar of 0.35 and 1.42 for predicting no change", "least_change_taken_as_resolved": "0.95 eV"}}}, "known_limit": "Our DFT code often warns that a k-mesh, which is shifted off Γ, lacks the crystal's symmetry. For 107 bulk crystals with that warning, the HSE06 gaps were within 0.1 eV of VASP's. Its effect on the slabs is untested.", "warnings": ["Nothing tests how far the two crystals would react in time, or whether this interface could be grown. Other faces, endings or oxygen contents can give very different values."], "caution": "Some of these results are doubtful; see the notes after them.", "substrate": {"formula": "PbS", "space_group": "Fm-3m", "lattice_lengths_A": [5.944, 5.944, 5.944], "face": "(100)", "cells_in_the_ending": 1, "outer_planes_before_relaxing": "PbS, PbS at 3.0 Å", "on_the_relaxed_bare_face": "each element's outermost atom lies at a depth of 0.0 Å for Pb and 0.0 Å for S", "hse06_gap_eV": 0.3, "r2scan_rvv10_gap_without_spin_orbit_coupling_eV": 0.59, "spin_orbit_coupling_included": true, "bare_ionisation_energy_eV": 4.41, "bare_electron_affinity_eV": 4.1}, "film": {"formula": "MgGeP2", "space_group": "I-42d", "lattice_lengths_A": [5.746, 5.746, 10.588], "face": "(001)", "cells_in_the_ending": 1, "outer_planes_before_relaxing": "P, MgGe at 1.3 Å, P₂ at 2.6 Å (the cut goes through a plane of P₂, and leaves it partly filled, with P)", "on_the_relaxed_bare_face": "each element's outermost atom lies at a depth of 0.0 Å for P, 0.8 Å for Ge and 1.1 Å for Mg", "note": "The lattice lengths are the unstrained crystal's, and the bare levels the strained film's.", "hse06_gap_eV": 2.09, "r2scan_rvv10_gap_without_spin_orbit_coupling_eV": 1.67, "spin_orbit_coupling_included": true, "bare_ionisation_energy_eV": null, "bare_electron_affinity_eV": null}, "fit": "1 cell of MgGeP₂(001) on 2 of PbS(100), with [100] along [001], in 35.3 Å² and 60 atoms; the film is strained by +3.5% and +3.5% in the plane and −5.1% along its normal", "values": {"valence_offset_eV": -0.01, "conduction_offset_eV": 1.77, "work_of_separation_J_per_m2": null, "shortest_distance_across_A": 2.15, "interface_dipole_eV": null, "alignment": "between types I and II, as the two valence edges are nearly level"}, "standard_errors": {}, "definitions": {"valence_offset_eV": "The film's valence edge less the substrate's.", "conduction_offset_eV": "The film's conduction edge less the substrate's.", "work_of_separation_J_per_m2": "The energy to part the interface into two relaxed slabs, with the film still strained.", "shortest_distance_across_A": "The shortest distance between an atom of the substrate and one of the film.", "interface_dipole_eV": "How far joining raises the film's levels against the substrate's, from where a common vacuum level puts them."}, "search": ["PbS ends, before relaxing and in one cell of its face, in PbS, PbS at 3.0 Å", "MgGeP₂ ends, before relaxing and in one cell of its face, in P, MgGe at 1.3 Å, P₂ at 2.6 Å (the cut goes through a plane of P₂, and leaves it partly filled, with P)"], "other_endings": [], "bonding": "shortest distance across 2.15 Å (P–S, the film's atom first); contacts within 1.17 times their covalent radii and 0.7 Å of both atoms' shortest: P–S 2.8 per nm² at 2.15 Å, Mg–S 2.8 per nm² at 2.56 Å, P–Pb 2.8 per nm² at 2.85 Å, Ge–Pb 2.8 per nm² at 2.99 Å", "structure": {"cell_A": [[4.203, 4.203, 0.0], [-4.203, 4.203, 0.0], [0.0, 0.0, 53.76]], "symbols": "Pb S Pb S Pb S Pb S Pb S Pb S Pb S Pb S Pb S Pb S Pb S Pb S Pb S Pb S Pb S Pb S P Mg Ge P P Mg Ge P P Mg Ge P P Mg Ge P P Mg Ge P P Mg Ge P P Mg Ge P", "substrate_atoms": 32, "positions_from_the_learned_potential_A": [[-2.1, 6.31, 6.85], [0.01, 0.01, 6.9], [-4.2, 4.2, 9.67], [-2.1, 6.3, 9.63], [2.1, 2.1, 12.78], [0.0, 0.0, 12.78], [0.0, 0.0, 15.75], [2.1, 2.1, 15.75], [2.1, 2.1, 18.73], [0.0, 0.0, 18.73], [0.0, 0.0, 21.7], [-2.1, 6.3, 21.7], [2.08, 2.14, 24.69], [-0.07, 0.07, 24.71], [4.17, 4.21, 27.73], [2.12, 2.27, 27.85], [-2.1, 2.1, 6.85], [0.01, 4.21, 6.9], [0.0, 4.2, 9.67], [-2.1, 2.1, 9.63], [-2.1, 2.1, 12.78], [0.0, 4.2, 12.78], [-0.0, 4.2, 15.75], [-2.1, 2.1, 15.75], [2.1, 6.3, 18.73], [-0.0, 4.2, 18.73], [-0.0, 4.2, 21.7], [-2.1, 2.1, 21.7], [-2.08, 2.12, 24.49], [-0.01, 4.09, 24.61], [-0.06, 3.9, 28.04], [1.65, 6.28, 27.33], [-0.57, 4.67, 46.91], [-1.41, 2.75, 45.6], [-1.27, 6.0, 45.36], [0.63, 6.75, 44.27], [0.85, 2.18, 44.35], [0.81, 4.45, 43.08], [-3.47, 4.48, 42.98], [2.99, 4.59, 41.73], [-1.45, 4.32, 41.79], [-1.34, 6.56, 40.5], [-1.34, 2.36, 40.5], [0.63, 2.5, 39.24], [0.9, 6.43, 39.24], [-3.44, 4.46, 37.98], [0.76, 4.46, 37.99], [-1.2, 4.6, 36.73], [2.72, 4.33, 36.73], [-1.34, 2.36, 35.47], [-1.34, 6.56, 35.48], [0.64, 6.71, 34.24], [0.89, 2.23, 34.2], [0.76, 4.5, 32.96], [-3.44, 4.45, 32.97], [3.02, 4.58, 31.68], [-1.49, 4.38, 31.69], [-1.37, 6.56, 30.3], [-1.06, 2.4, 30.45], [1.08, 6.17, 29.42]], "relaxed_positions_A": [[-2.1, 6.31, 6.85], [0.01, 0.01, 6.9], [-4.2, 4.2, 9.67], [-2.1, 6.3, 9.63], [2.1, 2.1, 12.78], [0.0, 0.0, 12.78], [0.0, 0.0, 15.75], [2.1, 2.1, 15.75], [2.1, 2.1, 18.73], [0.0, 0.0, 18.73], [0.0, 0.0, 21.7], [-2.1, 6.3, 21.7], [2.11, 2.13, 24.71], [-0.08, 0.06, 24.7], [4.19, 4.22, 27.67], [2.14, 2.25, 27.84], [-2.1, 2.1, 6.85], [0.01, 4.21, 6.9], [0.0, 4.2, 9.67], [-2.1, 2.1, 9.63], [-2.1, 2.1, 12.78], [0.0, 4.2, 12.78], [0.0, 4.2, 15.75], [-2.1, 2.1, 15.75], [2.1, 6.3, 18.73], [0.0, 4.2, 18.73], [0.0, 4.2, 21.7], [-2.1, 2.1, 21.7], [-2.11, 2.1, 24.5], [-0.03, 4.15, 24.59], [-0.04, 3.89, 28.09], [1.73, 6.33, 27.36], [-0.55, 4.69, 46.94], [-1.39, 2.77, 45.63], [-1.25, 6.02, 45.39], [0.65, 6.77, 44.31], [0.87, 2.2, 44.39], [0.83, 4.47, 43.12], [-3.45, 4.5, 43.01], [3.01, 4.61, 41.77], [-1.43, 4.34, 41.83], [-1.32, 6.58, 40.53], [-1.32, 2.38, 40.54], [0.64, 2.52, 39.28], [0.92, 6.45, 39.28], [-3.42, 4.48, 38.02], [0.78, 4.48, 38.02], [-1.18, 4.62, 36.76], [2.74, 4.35, 36.77], [-1.32, 2.38, 35.51], [-1.32, 6.58, 35.51], [0.66, 6.72, 34.27], [0.91, 2.24, 34.24], [0.77, 4.5, 33.0], [-3.42, 4.46, 33.0], [3.02, 4.59, 31.72], [-1.47, 4.4, 31.7], [-1.33, 6.59, 30.29], [-1.03, 2.4, 30.49], [1.14, 6.12, 29.42]], "largest_force_eV_per_A": 0.015}, "notes_on_the_results": {"warnings": ["Spin–orbit coupling may close or invert PbS's gap, so its edges may be out by a few tenths of an eV.", "MgGeP₂'s bare levels, and so the dipole, are those of its partly filled plane, and may be far from a real surface's. So may the line-up, where the crystals hardly bond.", "Alone, the slab of MgGeP₂ has rearranged, moving an atom of P by 1.6 Å. Its bare levels are that slab's, and the work is measured against it.", "The joined cell is the search's own, and wasn't started again from the lower bare film, so it may not be the lowest. A lower one would have a higher work, and could have another line-up and dipole.", "The comparison with measurements had each search's own bare slabs and joined cell, so it doesn't test a work that is found this way.", "The comparison with measurements had no search of the whole zone, and took every spin–orbit shift from r²SCAN, so it doesn't test how the edges of PbS are found here."], "why_null": "Values of work_of_separation_J_per_m2, bare_ionisation_energy_eV, bare_electron_affinity_eV and interface_dipole_eV that aren't known to be sound are left out."}, "run_times": ["structure search with the learned potential PET-MAD and D3 (60 atoms): 102 s on 16 vCPUs (AMD EPYC).", "r²SCAN+rVV10 potentials and edges of a bulk crystal in our DFT code, 2 runs (2 to 8 atoms): 5 s each on 16 vCPUs (AMD EPYC).", "HSE06 band edges of a bulk crystal in our DFT code, 2 runs (2 to 8 atoms): 8 to 10 s each on 16 vCPUs (AMD EPYC).", "r²SCAN+rVV10 relaxation of a slab in our DFT code, 3 runs (28 to 60 atoms): 35 to 243 s each on 16 vCPUs (AMD EPYC, Intel Xeon).", "r²SCAN+rVV10 single point of a slab in our DFT code, 3 runs (28 to 60 atoms): 26 to 142 s each on 16 vCPUs (AMD EPYC, Intel Xeon).", "r²SCAN+rVV10 relaxation of the film that starts from the table's slab in our DFT code (28 atoms): 42 s on 16 vCPUs (Intel Xeon).", "r²SCAN+rVV10 single point of the film that starts from the table's slab in our DFT code (28 atoms): 53 s on 16 vCPUs (Intel Xeon).", "HSE06 band edges of PbS, at listed points and over the zone, in our DFT code (2 atoms): 9 s on 16 vCPUs (AMD EPYC).", "HSE06 band edges of PbS over the zone, without and with spin–orbit coupling, each started from r²SCAN, in our DFT code (2 atoms): 54 s on 16 vCPUs (Intel Xeon).", "HSE06 band edges of MgGeP₂, at listed points and over the zone, in our DFT code (8 atoms): 14 s on 16 vCPUs (AMD EPYC)."]}